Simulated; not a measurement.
{"material": "I4/mmm Mn₃Ga(112) on P4₂/mnm NiF₂(101)", "family": "metals on semiconductors and insulators", "design": {"substrate": "NiF2", "film": "Mn3Ga", "fit": 1}, "method": "One abrupt interface between two stoichiometric slabs in vacuum, at 0 K, with the film strained to the substrate. Indices are on the axes of each space group's standard setting. Each crystal was relaxed beforehand in r²SCAN+rVV10 in VASP. The learned potential PET-MAD ranked its faces and endings, and with D3 chose the arrangement, and but for magnetic metals and some other magnets set the film's thinning and inner displacements and each slab's far face, which DFT holds as they are. r²SCAN+rVV10 in our DFT code (PAW, 480 eV, dipole correction) relaxed up to 6 Å on each side of the interface, and the same atoms of each slab alone, for up to three pairs of endings. The values are those of the pair with the highest work of separation less the cost of its two cuts, which is the potential's less what the bare slabs gain in DFT. Band edges are those of the unstrained bulk crystals in HSE06, plus any spin–orbit shift from r²SCAN in VASP, lined up by the atoms' potentials in each slab's middle, and followed to the interface along any field there.", "check_against_measurements": {"summary": "The barriers were compared with published measurements on 249 pairs, whatever face was measured and with a pair's two barriers related by its measured gap, and were 0.45 eV off for electrons and 0.53 for holes (root mean square), with the largest misses on wide gaps. Their differences between two substrates under one metal beat predicting none, though for electrons only narrowly without the gaps of over 5 eV, but those between two metals on one substrate didn't: they were 0.44 eV off against 0.38, though 70% of those measured at 0.2 eV or more had the right sign. The works were compared with those of 62 pairs, mostly from liquid drops on ceramics or glass and then raised by 28% (the median by which the solid metals' calculated surface energies exceed their liquids' measured surface tensions), and were 0.76 J/m² too high on average, most of all on nitrides, SiC and diamond, and their differences were worse than predicting none (1.04 against 0.54 J/m²). The dipole is unchecked. Where two metals' barriers were calculated to differ by 0.65 eV or more, the measured difference was typically a third of that, so a ranking of metals is the calculation's, and may not hold in real contacts. The 25 electron barriers that were calculated at 0.6 eV or less, with 1.5 eV or more for holes, were 0.5 eV too low on average. About a fifth of the library was added after this comparison: most of its magnets, ordered alloys and semimetals, every crystal of over 24 atoms, and those with Pr, Nd or a noble gas. Eleven electron barriers with those metals, seven of them Cr's, were then 0.77 eV off, or 0.43 without Cr on BN, which was 2.2 eV too low. Three more were stopped unfinished.", "properties": {"electron barrier": {"bar": "missed, with an error in a change of substrate of 0.63 eV, against a bar of 0.40 and 1.31 for predicting no change", "least_change_taken_as_resolved": "0.65 eV"}, "hole barrier": {"bar": "missed, with an error in a change of substrate of 0.80 eV, against a bar of 0.40 and 1.71 for predicting no change", "least_change_taken_as_resolved": "0.8 eV"}}, "failed": {"a barrier's change between two metals on one substrate": "an error of 0.44 eV, against a bar of 0.40 and 0.38 for predicting no change", "work of separation": "an error in a change of 1.04 J/m², against a bar of 0.45 and 0.54 for predicting no change"}}, "known_limit": "Against measurements of liquid metals on crystals with a gap, this method's works of separation did worse than predicting no change. They are those of ideal, clean faces, and can be many times the measured ones, above all on diamond, SiC and nitrides.", "warnings": ["r²SCAN often makes a magnetic metal's moments too large, as it may Mn₃Ga's.", "HSE06 can miss a magnet's gap by over 1 eV. It makes those of iron(III)'s and chromium(III)'s oxides too wide, and those of manganese(II)'s compounds too narrow.", "Only one relative direction of the two magnets' spins was tried.", "Nothing tests how far the two crystals would react in time, or whether this interface could be grown. Other faces, endings or oxygen contents can give very different values."], "substrate": {"formula": "NiF2", "space_group": "P4_2/mnm", "lattice_lengths_A": [4.618, 4.618, 3.058], "face": "(101)", "cells_in_the_ending": 1, "outer_planes_before_relaxing": "F₂, Ni₂ at 0.8 Å, F₂ at 1.5 Å, F₂ at 2.5 Å", "on_the_relaxed_bare_face": "each element's outermost atom lies at a depth of 0.0 Å for F and 0.8 Å for Ni", "space_group_note": "The group is that without the spins. The cell was relaxed in a magnetic order of lower symmetry.", "hse06_gap_eV": 5.99, "r2scan_rvv10_gap_without_spin_orbit_coupling_eV": 3.04, "spin_orbit_coupling_included": false, "bare_ionisation_energy_eV": 8.79, "bare_electron_affinity_eV": 2.8}, "film": {"formula": "Mn3Ga", "space_group": "I4/mmm", "lattice_lengths_A": [3.802, 3.802, 7.279], "face": "(112)", "cells_in_the_ending": 1, "outer_planes_before_relaxing": "Mn₃Ga, Mn₃Ga at 2.2 Å", "on_the_relaxed_bare_face": "each element's outermost atom lies at a depth of 0.0 Å for Mn and 0.0 Å for Ga", "note": "The lattice lengths are the unstrained crystal's, and the bare levels the strained film's.", "bare_work_function_eV": 4.55}, "fit": "1 cell of Mn₃Ga(112) on 1 of NiF₂(101), with [11-1] along [010], in 25.6 Å² and 72 atoms; the film is strained by +3.0% and +2.1% in the plane and −2.8% along its normal", "values": {"electron_barrier_eV": 2.74, "hole_barrier_eV": 3.25, "work_of_separation_J_per_m2": 1.42, "shortest_distance_across_A": 2.0, "interface_dipole_eV": -0.99}, "standard_errors": {}, "definitions": {"electron_barrier_eV": "The substrate's conduction edge less the Fermi level.", "hole_barrier_eV": "The Fermi level less the substrate's valence edge.", "work_of_separation_J_per_m2": "The energy to part the interface into two relaxed slabs, with the film still strained.", "shortest_distance_across_A": "The shortest distance between an atom of the substrate and one of the film.", "interface_dipole_eV": "How far joining raises the film's levels against the substrate's, from where a common vacuum level puts them."}, "search": ["the learned potential PET-MAD, with D3's dispersion, relaxed 32 placings, and has a work of separation of 1.24 J/m² for this one", "NiF₂ ends, before relaxing and in one cell of its face, in F₂, Ni₂ at 0.8 Å, F₂ at 1.5 Å, F₂ at 2.5 Å", "Mn₃Ga ends, before relaxing and in one cell of its face, in Mn₃Ga, Mn₃Ga at 2.2 Å", "the potential has no spin, and was given Mg in place of Ni and V in place of Mn", "in the search, magnetic Mn₃Ga kept its bulk's structure throughout"], "other_endings": [], "bonding": "shortest distance across 2.00 Å (Mn–F, the film's atom first); contacts within 1.17 times their covalent radii and 0.7 Å of both atoms' shortest: Mn–F 7.8 per nm² at 2.00–2.06 Å, Ga–Ni 3.9 per nm² at 2.63 Å, Mn–Ni 3.9 per nm² at 2.87 Å", "magnetism": ["bulk NiF₂ is antiferromagnetic, with 1.7 µB on Ni, which came lowest from 7 collinear starts in VASP's r²SCAN before it was relaxed, by 14 meV for each magnetic atom; longer and non-collinear orders weren't tried, and the real crystal's may differ", "in our DFT code's spheres, which differ from VASP's, its magnetic atoms nearest the interface have 1.5 µB on Ni, against 1.7 µB on Ni at the bare face; inside the slab they have 1.7 µB on Ni", "NiF₂'s cells are counted as magnetic ones, and its slab's moments needn't cancel", "bulk Mn₃Ga is ferrimagnetic, with 3.7 µB on Mn (opposed) and 2.9 µB on Mn and 2.0 µB for each formula unit, which came lowest from 10 collinear starts in VASP's r²SCAN before it was relaxed, by 82 meV for each magnetic atom; longer and non-collinear orders weren't tried, and the real crystal's may differ", "in our DFT code's spheres, which differ from VASP's, its magnetic atoms nearest the interface have 3.3 to 4.1 µB on Mn, against 3.9 to 4.0 µB on Mn at the bare face; inside the slab they have 2.9 to 3.7 µB on Mn", "with spins started as in the bulk, the joined cell has 16.0 µB, and its parts 17.6"], "moments_of_the_structures_atoms_bohr_magnetons": [-0.0, 0.0, 1.65, -1.65, -0.03, 0.03, -0.05, 0.05, 1.69, -1.69, -0.04, 0.04, -0.04, 0.04, 1.7, -1.7, -0.04, 0.04, -0.04, 0.04, 1.7, -1.7, -0.04, 0.04, -0.04, 0.04, 1.7, -1.7, -0.04, 0.04, -0.04, 0.04, 1.7, -1.7, -0.04, 0.04, -0.04, 0.03, 1.7, -1.7, -0.03, 0.03, -0.04, 0.03, 1.47, -1.51, 0.02, 0.04, -3.86, 3.81, 3.81, -0.09, -3.62, 2.91, 2.91, -0.09, -3.68, 2.95, 2.93, -0.1, -3.74, 2.99, 3.0, -0.1, -3.75, 3.34, 3.28, -0.11, -4.06, 3.36, 3.28, -0.03], "structure": {"cell_A": [[4.618, 0.0, 0.0], [0.0, 5.539, 0.0], [0.0, 0.0, 44.8]], "symbols": "F F Ni Ni F F F F Ni Ni F F F F Ni Ni F F F F Ni Ni F F F F Ni Ni F F F F Ni Ni F F F F Ni Ni F F F F Ni Ni F F Mn Mn Mn Ga Mn Mn Mn Ga Mn Mn Mn Ga Mn Mn Mn Ga Mn Mn Mn Ga Mn Mn Mn Ga", "substrate_atoms": 48, "positions_from_the_learned_potential_A": [[1.37, 5.07, 6.5], [0.94, 2.3, 6.5], [0.13, 0.77, 7.28], [2.18, 3.54, 7.28], [3.22, 1.9, 7.94], [3.71, 4.67, 7.94], [1.39, 3.4, 9.06], [0.92, 0.63, 9.07], [4.59, 4.57, 9.77], [2.33, 1.8, 9.76], [3.22, 0.2, 10.53], [3.71, 2.97, 10.53], [1.4, 1.74, 11.53], [0.91, 4.5, 11.53], [4.62, 2.9, 12.3], [2.31, 0.13, 12.3], [3.22, 4.07, 13.07], [3.71, 1.3, 13.07], [1.4, 0.05, 14.08], [0.91, 2.82, 14.08], [4.62, 1.21, 14.85], [2.31, 3.98, 14.85], [3.22, 2.38, 15.62], [3.71, 5.15, 15.62], [1.4, 3.9, 16.63], [0.91, 1.13, 16.63], [0.0, 5.06, 17.4], [2.31, 2.29, 17.4], [3.22, 0.69, 18.17], [3.71, 3.46, 18.17], [1.4, 2.21, 19.18], [0.91, 4.98, 19.18], [0.0, 3.38, 19.95], [2.31, 0.61, 19.95], [3.23, 4.55, 20.72], [3.7, 1.78, 20.72], [1.4, 0.52, 21.73], [0.91, 3.3, 21.74], [4.61, 1.69, 22.46], [2.31, 4.46, 22.46], [3.22, 2.87, 23.25], [3.7, 0.1, 23.25], [1.41, 4.39, 24.27], [0.93, 1.61, 24.25], [4.62, 5.53, 25.0], [2.31, 2.77, 25.0], [3.29, 1.24, 25.74], [3.67, 3.98, 25.7], [2.57, 2.71, 38.3], [0.26, 4.09, 38.3], [0.26, 1.32, 38.3], [2.57, 5.48, 38.3], [4.2, 5.48, 36.2], [1.89, 1.32, 36.2], [1.89, 4.09, 36.2], [4.2, 2.71, 36.2], [1.21, 2.71, 34.09], [3.52, 4.09, 34.09], [3.52, 1.32, 34.09], [1.21, 5.48, 34.09], [2.85, 5.48, 31.99], [0.54, 1.32, 31.99], [0.54, 4.09, 31.99], [2.85, 2.71, 31.99], [4.48, 2.71, 29.89], [2.17, 4.09, 29.89], [2.17, 1.32, 29.89], [4.48, 5.48, 29.89], [1.49, 5.48, 27.79], [3.8, 1.32, 27.79], [3.8, 4.09, 27.79], [1.49, 2.71, 27.79]], "relaxed_positions_A": [[1.37, 5.07, 6.5], [0.94, 2.3, 6.5], [0.13, 0.77, 7.28], [2.18, 3.54, 7.28], [3.22, 1.9, 7.94], [3.71, 4.67, 7.94], [1.39, 3.4, 9.06], [0.92, 0.63, 9.07], [4.59, 4.57, 9.77], [2.33, 1.8, 9.76], [3.22, 0.2, 10.53], [3.71, 2.97, 10.53], [1.4, 1.74, 11.53], [0.91, 4.5, 11.53], [4.62, 2.9, 12.3], [2.31, 0.13, 12.3], [3.22, 4.07, 13.07], [3.71, 1.3, 13.07], [1.4, 0.05, 14.08], [0.91, 2.82, 14.08], [4.62, 1.21, 14.85], [2.31, 3.98, 14.85], [3.22, 2.38, 15.62], [3.71, 5.15, 15.62], [1.4, 3.9, 16.63], [0.91, 1.13, 16.63], [0.0, 5.06, 17.4], [2.31, 2.29, 17.4], [3.22, 0.69, 18.17], [3.71, 3.46, 18.17], [1.4, 2.21, 19.18], [0.91, 4.98, 19.18], [0.0, 3.38, 19.95], [2.31, 0.61, 19.95], [3.18, 4.51, 20.69], [3.74, 1.75, 20.7], [1.45, 0.57, 21.76], [0.86, 3.34, 21.76], [4.6, 1.7, 22.49], [2.32, 4.46, 22.49], [3.11, 2.78, 23.21], [3.78, 0.03, 23.2], [1.5, 4.46, 24.35], [0.81, 1.68, 24.34], [4.67, 5.55, 25.06], [2.24, 2.77, 25.09], [3.11, 1.05, 25.68], [3.79, 3.88, 25.6], [2.56, 2.72, 38.29], [0.25, 4.1, 38.29], [0.25, 1.33, 38.29], [2.56, 5.49, 38.29], [4.19, 5.49, 36.18], [1.88, 1.33, 36.18], [1.88, 4.1, 36.18], [4.19, 2.72, 36.18], [1.21, 2.72, 34.08], [3.51, 4.1, 34.08], [3.51, 1.33, 34.08], [1.21, 5.49, 34.08], [2.84, 5.49, 31.94], [0.52, 1.33, 31.94], [0.52, 4.1, 31.95], [2.84, 2.72, 31.94], [4.49, 2.72, 29.77], [2.15, 4.11, 29.79], [2.16, 1.34, 29.78], [4.48, 5.49, 29.78], [1.5, 5.49, 27.53], [3.86, 1.34, 27.58], [3.87, 4.08, 27.59], [1.49, 2.73, 27.61]], "largest_force_eV_per_A": 0.078}, "run_times": ["structure search with the learned potential PET-MAD and D3 (72 atoms): 205 s on 16 vCPUs (AMD EPYC).", "r²SCAN+rVV10 potentials and edges of a bulk crystal in our DFT code (6 atoms): 6 s on 16 vCPUs (AMD EPYC).", "HSE06 band edges of a bulk crystal in our DFT code (6 atoms): 16 s on 16 vCPUs (Intel Xeon).", "r²SCAN+rVV10 relaxation of a slab in our DFT code, 3 runs (24 to 72 atoms): 95 to 836 s each on 16 vCPUs (AMD EPYC).", "r²SCAN+rVV10 single point of a slab in our DFT code, 3 runs (24 to 72 atoms): 84 to 378 s each on 16 vCPUs (AMD EPYC)."]}